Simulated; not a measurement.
{"series": "Local modes of H_i–O_i in β-Ga₂O₃, by charge", "what_changes": "the charge", "about": "These values are gathered from the members' own records, and the series may have further members that aren't given here. A pair of members is compared in the methods that have both. The methods disagree on it if two put it in opposite orders, each by more than any stated margin, and it's otherwise too close to tell if one is within that margin. Signs are counted likewise. A percentage is null where the mean size is within the margin. Agreement between methods doesn't show that they're right.", "quantities": [{"quantity": "the harmonic wavenumber of the highest local vibrational mode of the defect's light atoms and their neighbours, in cm⁻¹", "methods_and_checks": ["Plane-wave PAW DFT in VASP, by finite displacements, in cells of 64 to 224 sites. Each method relaxes the defect itself, on one fixed lattice. A mode counts as local only outside the host's phonon bands, so a defect with none may still vibrate faster than one whose mode lies in a gap between them. Another method's value is for the mode that is highest in r²SCAN, though it may not be that method's own highest. It's r²SCAN's value times their ratio, which may be from a smaller cell or fewer k-points. A small v is a vacancy. For modes of H, r²SCAN passed a check against 43 measured lines, mostly stretches, in Si, Ge, III–V and II–VI compounds and oxides. Taking the anharmonic fundamental where one is given, it was 3.3% off on average and 12% at worst, and its changes between defects in one host were 15% off, with the right sign in all 61 that were over 3%. Ten of those stretches have only a harmonic value, which was 5% too high on average. With the same anharmonic shifts, HSE06 was about 4% off (mostly too high), PBEsol 6% (mostly too low) and RPBE 3%."], "members": [{"member": "-1", "note": "In r²SCAN it lies 262% above the host's phonon bands. The light atom with the largest share is H (94%), which is nearest to O at 0.99 Å.", "r²SCAN": 2929.0, "HSE06": 2990.0, "PBEsol": 2757.0, "RPBE": 2904.0}, {"member": "+1", "note": "In r²SCAN it lies 252% above the host's phonon bands. The light atom with the largest share is H (94%), which is nearest to O at 1.01 Å.", "r²SCAN": 2848.0, "HSE06": 2960.0, "PBEsol": 2488.0, "RPBE": 2649.0}], "agreement": {"margin": 10.0, "all methods": {"on_each_member's_sign": {"agree": 2, "disagree": 0}, "on_each_pair's_order": {"agree": 1, "disagree": 0}}, "HSE06 against r²SCAN": {"on_each_member's_sign": {"agree": 2, "disagree": 0}, "on_each_pair's_order": {"agree": 1, "disagree": 0}, "mean_difference": 86.5, "mean_absolute_difference_as_percent_of_the_mean_size": 3.0, "mean_absolute_difference_in_changes_between_members_as_percent_of_their_mean_size": 63.0}, "PBEsol against r²SCAN": {"on_each_member's_sign": {"agree": 2, "disagree": 0}, "on_each_pair's_order": {"agree": 1, "disagree": 0}, "mean_difference": -266.0, "mean_absolute_difference_as_percent_of_the_mean_size": 9.2, "mean_absolute_difference_in_changes_between_members_as_percent_of_their_mean_size": 232.1}, "RPBE against r²SCAN": {"on_each_member's_sign": {"agree": 2, "disagree": 0}, "on_each_pair's_order": {"agree": 1, "disagree": 0}, "mean_difference": -112.0, "mean_absolute_difference_as_percent_of_the_mean_size": 3.9, "mean_absolute_difference_in_changes_between_members_as_percent_of_their_mean_size": 214.8}}}]}